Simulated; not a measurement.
{"property": "how strain changes a point defect's energies", "host": "bixbyite In2O3", "formula": "In2O3", "defect": "C on a site of O paired with an interstitial H", "symbol": "C_O–H_i", "method": "Plane-wave PAW DFT, in a supercell of 160 sites with one k-point away from Γ, Gaussian smearing of 0.01 eV and no symmetry, at 0 K and without vibrations, dispersion or spin–orbit coupling. Each charge starts from its own lowest site, structure and spin, which a search of many sites, rebonded shapes and random moves had found in r²SCAN and HSE06, without strain and with an older build. HSE06 relaxed the atoms to 0.005 eV/Å without strain, and to 0.01 at each strain of the series. DD-r²SCAN and r²SCAN each moved the atoms again, without strain. Each method has its own lattice and elastic constants, and its cutoff's middle is 510 eV in HSE06, 570 eV in DD-r²SCAN and 570 eV in r²SCAN. DD-r²SCAN is a dielectric-dependent global hybrid on r²SCAN, whose 23.2% of exact exchange is the inverse of r²SCAN's optical permittivity. Each relaxed cell was searched for lower electronic states. A strained one starts from the unstrained structure and magnetic order, so another form may come lower under strain. Dipoles come from the stress less the perfect supercell's, averaged over the defect's own symmetry. Charged formation energies have Kumagai and Oba's correction, with r²SCAN's static permittivity and its slope in the strain. Their dipoles take the band edge's own slope, in place of the program's estimated offset.", "known_error": "Against measurements, and as a share of their mean size, HSE06 missed the volumes of 12 dopants in Si, Ge, GaAs and diamond by 20% on average, the pressure shifts of 16 levels in Si, Ge, GaAs and InP by 19%, and the traceless dipoles of 6 defects in Si and diamond by 26%, with every clear sign right. Most of those levels' shifts are largely the band's own. No other host was checked, and so no oxide or nitride.", "definitions": "Strain and stress are positive in tension. The conventional cell's a lies along x and its b in the plane of x and y, and tensors are listed as xx, yy, zz, yz, xz and xy. The elastic dipole is minus the formation energy's slope in the strain, with the atoms' chemical potentials fixed. The relaxation volume is that energy's slope in the pressure, where 1 Å³ is 6.24 meV/GPa. It's the crystal's change of volume at a fixed number of sites. An atom's listed neighbours are only its nearest, and may leave out bonds that are over about a tenth longer. A charged defect's values depend on where its electrons go, and have the Fermi level tied to the valence band's top unless they name the conduction band. Where a strain splits either edge, dipoles and slopes take its mean, while the series takes the highest valence state and the lowest conduction one. Under biaxial strain the crystal is a film on the named plane with a free face, and under uniaxial stress a bar along the named direction with free sides, both by linear elasticity. Slopes are for the printed orientation under each equivalent plane or direction. The series takes at each sign the one that lowers the energy most, as if the defect could turn. Each charge is oriented and turned by itself, so the difference of two charges' printed slopes needn't be a level's. The values hold only for the printed form and its copies under the host's symmetry. Any form on an unlike site or along an unlike bond wasn't strained, though it can lie close in energy and have slopes of the other sign.", "notes": ["By the search it can also take the charge +3, +5 and +7, at which it wasn't strained."], "host_crystal": {"space_group": "Ia-3", "a_b_c_Å": {"HSE06": [10.139, 10.139, 10.139], "DD-r²SCAN": [10.079, 10.079, 10.079], "r²SCAN": [10.157, 10.157, 10.157]}, "volume_per_atom_Å3": {"HSE06": 13.03, "DD-r²SCAN": 12.8, "r²SCAN": 13.1}, "bulk_modulus_GPa": {"HSE06": 171, "DD-r²SCAN": 186, "r²SCAN": 169}, "elastic_constants_in_HSE06_GPa": {"C11": 260, "C12": 127, "C44": 67}, "band_gap_eV": {"HSE06": 2.64, "DD-r²SCAN": 3.67, "r²SCAN": 1.67}, "gap_under_pressure_meV_per_GPa": {"HSE06": 37.1, "DD-r²SCAN": 35.6, "r²SCAN": 33.7}, "dipole_to_add_per_unit_charge_for_the_conduction_band_in_HSE06_eV": [6.3, 6.3, 6.3, 0.0, 0.0, 0.0]}, "states": [{"charge": 1, "net_spin_μB": 0, "structure_in_HSE06": {"point_group_within_0.1_Å": "1", "in_words": "One H lies between the sites, with 1 C at 1.10 Å. One C lies between the sites, with 1 H at 1.10 Å, 1 O at 1.47 Å, 1 In at 2.09 Å and 1 In at 2.31 Å. A site of O, which in the perfect crystal has 4 neighbours at a mean 2.18 Å, is empty, with 1 In at 2.05 Å and 3 In at 2.36 to 2.45 Å from its middle. The host's other largest moves are O by 0.59 Å and In by 0.39 Å.", "nearest_atoms_Å": ["H 0.04 -0.59 -0.41", "C 0.06 -0.10 0.58", "O 0.31 -1.20 1.53", "In 1.18 1.90 0.87", "In 1.46 -0.17 -1.86", "In -2.01 -0.32 0.80", "In -1.38 2.19 -1.46"]}, "Bader_charges_and_volumes_in_HSE06": "H -0.13 e and 4.7 Å³; C -0.27 e and 11.1 Å³; the perfect host's In +1.97 e and 12.1 Å³; the perfect host's O -1.32 e and 13.6 Å³", "elastic_dipole_eV": {"HSE06": [18.9, 4.8, 5.5, 1.1, 0.1, -4.6], "DD-r²SCAN": [19.1, 4.6, 4.9, 1.1, -0.1, -4.5], "r²SCAN": [18.5, 4.8, 5.3, 1.0, 0.2, -4.5]}, "relaxation_volume_Å3": {"HSE06": 9.1, "DD-r²SCAN": 8.2, "r²SCAN": 9.0}, "relaxation_volume_with_the_Fermi_level_at_the_conduction_band_Å3": {"HSE06": 15.1, "DD-r²SCAN": 13.9, "r²SCAN": 14.5}, "slopes_of_the_formation_energy": {"meV_per_%_of_biaxial_strain": {"(0 0 1)": {"HSE06": -184, "DD-r²SCAN": -188, "r²SCAN": -180}, "(0 1 0)": {"HSE06": -197, "DD-r²SCAN": -192, "r²SCAN": -191}, "(1 0 0)": {"HSE06": 81, "DD-r²SCAN": 98, "r²SCAN": 84}}, "meV_per_%_of_strain_under_uniaxial_stress": {"[1 1 0]": {"HSE06": -1, "DD-r²SCAN": -5, "r²SCAN": -2}, "[1 -1 0]": {"HSE06": -124, "DD-r²SCAN": -124, "r²SCAN": -120}, "[1 0 -1]": {"HSE06": -66, "DD-r²SCAN": -67, "r²SCAN": -63}, "[1 0 1]": {"HSE06": -67, "DD-r²SCAN": -65, "r²SCAN": -67}, "[0 1 -1]": {"HSE06": 42, "DD-r²SCAN": 48, "r²SCAN": 42}, "[0 1 1]": {"HSE06": 13, "DD-r²SCAN": 19, "r²SCAN": 15}}}}, {"charge": -1, "net_spin_μB": 0, "structure_in_HSE06": {"point_group_within_0.1_Å": "1", "in_words": "One H lies between the sites, with 1 C at 1.09 Å. One C has 1 H at 1.09 Å and 4 In at 2.15 to 2.31 Å, and lies 0.17 Å from a site of O, which in the perfect crystal has 4 neighbours at a mean 2.18 Å.", "nearest_atoms_Å": ["H 0.28 -0.32 0.34", "C -0.28 0.32 -0.34", "In -1.97 -0.68 0.54", "In 0.96 -0.34 -1.99", "In 0.97 1.89 0.53", "In -1.54 1.81 -1.59"]}, "Bader_charges_and_volumes_in_HSE06": "H +0.03 e and 3.6 Å³; C -1.32 e and 14.0 Å³", "elastic_dipole_eV": {"HSE06": [9.1, 8.4, 7.3, -0.1, -0.1, 0.2], "DD-r²SCAN": [9.7, 9.0, 7.8, -0.2, -0.4, 0.4], "r²SCAN": [8.8, 8.1, 7.1, -0.2, -0.3, 0.3]}, "relaxation_volume_Å3": {"HSE06": 7.8, "DD-r²SCAN": 7.6, "r²SCAN": 7.6}, "relaxation_volume_with_the_Fermi_level_at_the_conduction_band_Å3": {"HSE06": 1.8, "DD-r²SCAN": 1.9, "r²SCAN": 2.2}, "slopes_of_the_formation_energy": {"meV_per_%_of_biaxial_strain": {"(0 0 1)": {"HSE06": -104, "DD-r²SCAN": -107, "r²SCAN": -97}, "(0 1 0)": {"HSE06": -82, "DD-r²SCAN": -85, "r²SCAN": -78}, "(1 0 0)": {"HSE06": -69, "DD-r²SCAN": -70, "r²SCAN": -65}}, "meV_per_%_of_strain_under_uniaxial_stress": {"[1 1 0]": {"HSE06": -37, "DD-r²SCAN": -43, "r²SCAN": -37}, "[1 -1 0]": {"HSE06": -33, "DD-r²SCAN": -31, "r²SCAN": -29}, "[1 0 -1]": {"HSE06": -29, "DD-r²SCAN": -34, "r²SCAN": -31}, "[1 0 1]": {"HSE06": -27, "DD-r²SCAN": -24, "r²SCAN": -22}, "[0 1 -1]": {"HSE06": -25, "DD-r²SCAN": -27, "r²SCAN": -25}, "[0 1 1]": {"HSE06": -22, "DD-r²SCAN": -22, "r²SCAN": -19}}}}], "levels": [{"transition": "(+1/-1)", "above_the_valence_band_eV": {"HSE06": 2.46, "DD-r²SCAN": 2.89, "r²SCAN": 1.67}, "growth_of_its_distance_from_the_valence_band_meV_per_GPa": {"HSE06": -4, "DD-r²SCAN": -2, "r²SCAN": -5}, "growth_of_its_distance_from_the_conduction_band_meV_per_GPa": {"HSE06": 41, "DD-r²SCAN": 37, "r²SCAN": 38}}], "agreement_of_the_methods": "Each of the defect's volumes and slopes has 3 methods. Of the 23 that aren't close to zero, they agree on every sign, and their range is a median 9% of the largest size. They agree on the order of the charges' volumes.", "series_in_HSE06": {"hydrostatic_pressure": {"volume_change_%": [-1.5, 0.0, 1.5], "pressure_GPa": [2.66, 0.0, -2.47], "band_gap_eV": [2.734, 2.637, 2.543], "charge_+1": {"change_in_formation_energy_meV": [143, 0, -149], "the_same_at_the_conduction_band_meV": [240, 0, -243], "mean_distance_from_H_to_its_1_nearest_C_Å": [1.105, 1.105, 1.105], "mean_distance_from_C_to_its_1_nearest_H_Å": [1.105, 1.105, 1.105]}, "charge_-1": {"change_in_formation_energy_meV": [126, 0, -124], "mean_distance_from_H_to_its_1_nearest_C_Å": [1.093, 1.094, 1.095], "mean_distance_from_C_to_its_1_nearest_H_Å": [1.093, 1.094, 1.095]}, "(+1/-1)_above_the_valence_band_eV": [2.453, 2.462, 2.474]}, "biaxial_strain_on_(0 0 1)_unless_another_is_named": {"strain_%": [-2.0, -1.0, 0.0, 1.0, 2.0], "stress_GPa": [-5.54, -2.7, 0.0, 2.56, 4.99], "volume_change_per_unit_strain": 1.02, "band_gap_eV": [2.72, 2.685, 2.637, 2.558, 2.467], "rise_of_the_valence_top_beyond_its_mean_slope_meV": [38, 15, 0, 13, 33], "charge_+1": {"plane": ["(1 0 0)", "(1 0 0)", null, "(0 1 0)", "(0 1 0)"], "change_in_formation_energy_meV": [-153, -73, 0, -186, -370], "the_same_at_the_conduction_band_meV": [-71, -25, 0, -265, -540], "mean_distance_from_H_to_its_1_nearest_C_Å": [1.105, 1.105, 1.105, 1.105, 1.106], "mean_distance_from_C_to_its_1_nearest_H_Å": [1.105, 1.105, 1.105, 1.105, 1.106]}, "charge_-1": {"plane": ["(1 0 0)", "(1 0 0)", null, "(0 0 1)", "(0 0 1)"], "change_in_formation_energy_meV": [100, 54, 0, -120, -252], "mean_distance_from_H_to_its_1_nearest_C_Å": [1.092, 1.093, 1.094, 1.095, 1.097], "mean_distance_from_C_to_its_1_nearest_H_Å": [1.092, 1.093, 1.094, 1.095, 1.097]}, "(+1/-1)_above_the_valence_band_eV": [2.589, 2.525, 2.462, 2.495, 2.521], "notes": ["At +2%, (+1/-1) lies in the conduction band, so the charge -1 isn't stable in the gap there, though the supercell holds it."]}, "uniaxial_stress_along_[1 1 0]_unless_another_is_named": {"strain_%": [-1.0, 0.0, 1.0], "stress_GPa": [-1.81, 0.0, 1.74], "volume_change_per_unit_strain": 0.35, "band_gap_eV": [2.654, 2.637, 2.612], "rise_of_the_valence_top_beyond_its_mean_slope_meV": [5, 0, 3], "charge_+1": {"direction": ["[0 1 -1]", null, "[1 -1 0]"], "change_in_formation_energy_meV": [-38, 0, -122], "the_same_at_the_conduction_band_meV": [-21, 0, -148], "mean_distance_from_H_to_its_1_nearest_C_Å": [1.105, 1.105, 1.106], "mean_distance_from_C_to_its_1_nearest_H_Å": [1.105, 1.105, 1.106]}, "charge_-1": {"direction": ["[0 1 1]", null, "[1 1 0]"], "change_in_formation_energy_meV": [16, 0, -41], "mean_distance_from_H_to_its_1_nearest_C_Å": [1.094, 1.094, 1.094], "mean_distance_from_C_to_its_1_nearest_H_Å": [1.094, 1.094, 1.094]}, "(+1/-1)_above_the_valence_band_eV": [2.489, 2.462, 2.503]}}, "run_times": ["HSE06 relaxation and search for lower states of the perfect supercell, in the DFT code (160 atoms): 33 s on one H200.", "HSE06 relaxation and search for lower states, in the DFT code, 2 runs (161 atoms): 33 to 41 s each on one H200.", "HSE06 relaxations and searches for lower states under strain of the perfect supercell, in the DFT code (160 atoms): 53 s on one H100.", "HSE06 relaxations and searches for lower states under strain of the perfect supercell, in the DFT code, 7 runs (160 atoms): 51 to 116 s each on one H200.", "HSE06 relaxations and searches for lower states under strain, in the DFT code, 2 runs (161 atoms): 244 to 285 s each on one H200.", "DD-r²SCAN relaxation and search for lower states of the perfect supercell, in the DFT code (160 atoms): 50 s on one H100.", "DD-r²SCAN relaxation and search for lower states, in the DFT code, 2 runs (161 atoms): 45 to 56 s each on one H200.", "r²SCAN relaxation and search for lower states of the perfect supercell, in the DFT code (160 atoms): 91 s on 16 vCPUs (AMD EPYC).", "r²SCAN relaxation and search for lower states, in the DFT code, 2 runs (161 atoms): 146 to 185 s each on 16 vCPUs (AMD EPYC)."]}